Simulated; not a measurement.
{"material": "P6₃/mcm Zr₅Si₃(0001) on R-3m TlBiS₂(0001)", "family": "metals on semiconductors and insulators", "design": {"substrate": "TlBiS2", "film": "Zr5Si3", "fit": 1}, "method": "One abrupt interface between two stoichiometric slabs in vacuum, at 0 K, with the film strained to the substrate. Indices are on the axes of each space group's standard setting. Each crystal was relaxed beforehand in r²SCAN+rVV10 in VASP. The learned potential PET-MAD ranked its faces and endings, and with D3 chose the arrangement, and but for magnetic metals and some other magnets set the film's thinning and inner displacements and each slab's far face, which DFT holds as they are. r²SCAN+rVV10 in our DFT code (PAW, 480 eV, dipole correction) relaxed up to 6 Å on each side of the interface, and the same atoms of each slab alone, for up to three pairs of endings. The values are those of the pair with the highest work of separation less the cost of its two cuts, which is the potential's less what the bare slabs gain in DFT. Band edges are those of the unstrained bulk crystals in HSE06, plus any spin–orbit shift, lined up by the atoms' potentials in each slab's middle, and followed to the interface along any field there. The spin–orbit shifts of TlBiS₂ are HSE06's own, on that build. They're how far the whole zone's edges move, against the mean potential, when the coupling is turned on.", "check_against_measurements": {"summary": "The barriers were compared with published measurements on 249 pairs, whatever face was measured and with a pair's two barriers related by its measured gap, and were 0.45 eV off for electrons and 0.53 for holes (root mean square), with the largest misses on wide gaps. Their differences between two substrates under one metal beat predicting none, though for electrons only narrowly without the gaps of over 5 eV, but those between two metals on one substrate didn't: they were 0.44 eV off against 0.38, though 70% of those measured at 0.2 eV or more had the right sign. The works were compared with those of 62 pairs, mostly from liquid drops on ceramics or glass and then raised by 28% (the median by which the solid metals' calculated surface energies exceed their liquids' measured surface tensions), and were 0.76 J/m² too high on average, most of all on nitrides, SiC and diamond, and their differences were worse than predicting none (1.04 against 0.54 J/m²). The dipole is unchecked. Where two metals' barriers were calculated to differ by 0.65 eV or more, the measured difference was typically a third of that, so a ranking of metals is the calculation's, and may not hold in real contacts. The 25 electron barriers that were calculated at 0.6 eV or less, with 1.5 eV or more for holes, were 0.5 eV too low on average. About a fifth of the library was added after this comparison: most of its magnets, ordered alloys and semimetals, every crystal of over 24 atoms, and those with Pr, Nd or a noble gas. Eleven electron barriers with those metals, seven of them Cr's, were then 0.77 eV off, or 0.43 without Cr on BN, which was 2.2 eV too low. Three more were stopped unfinished.", "properties": {"electron barrier": {"bar": "missed, with an error in a change of substrate of 0.63 eV, against a bar of 0.40 and 1.31 for predicting no change", "least_change_taken_as_resolved": "0.65 eV"}, "hole barrier": {"bar": "missed, with an error in a change of substrate of 0.80 eV, against a bar of 0.40 and 1.71 for predicting no change", "least_change_taken_as_resolved": "0.8 eV"}}, "failed": {"a barrier's change between two metals on one substrate": "an error of 0.44 eV, against a bar of 0.40 and 0.38 for predicting no change", "work of separation": "an error in a change of 1.04 J/m², against a bar of 0.45 and 0.54 for predicting no change"}}, "known_limit": "Against measurements of liquid metals on crystals with a gap, this method's works of separation did worse than predicting no change. They are those of ideal, clean faces, and can be many times the measured ones, above all on diamond, SiC and nitrides. Our DFT code often warns that a k-mesh, which is shifted off Γ, lacks the crystal's symmetry. For 107 bulk crystals with that warning, the HSE06 gaps were within 0.1 eV of VASP's. Its effect on the slabs is untested.", "warnings": ["Nothing tests how far the two crystals would react in time, or whether this interface could be grown. Other faces, endings or oxygen contents can give very different values."], "caution": "Some of these results are doubtful; see the notes after them.", "substrate": {"formula": "TlBiS2", "space_group": "R-3m", "lattice_lengths_A": [4.101, 4.101, 22.053], "face": "(0001)", "cells_in_the_ending": 2, "outer_planes_before_relaxing": "Tl, S₂ at 2.1 Å", "on_the_relaxed_bare_face": "each element's outermost atom lies at a depth of 0.0 Å for Tl, 1.8 Å for S and 3.3 Å for Bi", "hse06_gap_eV": 0.23, "r2scan_rvv10_gap_without_spin_orbit_coupling_eV": 0.58, "spin_orbit_coupling_included": true, "bare_ionisation_energy_eV": 4.29, "bare_electron_affinity_eV": 4.06}, "film": {"formula": "Zr5Si3", "space_group": "P6_3/mcm", "lattice_lengths_A": [7.985, 7.985, 5.552], "face": "(0001)", "cells_in_the_ending": 1, "outer_planes_before_relaxing": "Zr, Zr₃Si₃ at 1.4 Å, Zr₂ at 2.8 Å (the cut goes through a plane of Zr₂, and leaves it partly filled, with Zr)", "on_the_relaxed_bare_face": "each element's outermost atom lies at a depth of 0.0 Å for Zr and 1.2 Å for Si", "note": "The lattice lengths are the unstrained crystal's, and the bare levels the strained film's.", "bare_work_function_eV": 3.18}, "fit": "1 cell of Zr₅Si₃(0001) on 4 of TlBiS₂(0001), with [2-1-10] along [1-210], in 58.2 Å² and 88 atoms; the film is strained by +2.7% and +2.7% in the plane and −1.5% along its normal", "values": {"electron_barrier_eV": null, "hole_barrier_eV": null, "work_of_separation_J_per_m2": 1.94, "shortest_distance_across_A": 2.47, "interface_dipole_eV": null}, "standard_errors": {"work_of_separation_J_per_m2": 0.04, "electron_barrier_eV": null, "hole_barrier_eV": null, "interface_dipole_eV": null, "shortest_distance_across_A": 0.05}, "definitions": {"electron_barrier_eV": "The substrate's conduction edge less the Fermi level.", "hole_barrier_eV": "The Fermi level less the substrate's valence edge.", "work_of_separation_J_per_m2": "The energy to part the interface into two relaxed slabs, with the film still strained.", "shortest_distance_across_A": "The shortest distance between an atom of the substrate and one of the film.", "interface_dipole_eV": "How far joining raises the film's levels against the substrate's, from where a common vacuum level puts them.", "standard_errors": "Rough allowances for tied endings, a field in a slab, charge in r²SCAN's bands or a semimetal's gap on the k-mesh. They aren't statistical, and leave out the method's own error."}, "search": ["the learned potential PET-MAD, with D3's dispersion, relaxed 32 placings of 3 pairs of endings, and has a work of separation of 1.84 J/m² for this one", "TlBiS₂(0001) is made neutral by a partly filled outer plane, and ends, before relaxing and in 2 cells of its face, in Tl, S₂ at 2.1 Å", "Zr₅Si₃ ends, before relaxing and in one cell of its face, in Zr, Zr₃Si₃ at 1.4 Å, Zr₂ at 2.8 Å (the cut goes through a plane of Zr₂, and leaves it partly filled, with Zr)"], "other_endings": null, "bonding": "shortest distance across 2.47 Å (Zr–S, the film's atom first); contacts within 1.17 times their covalent radii and 0.7 Å of both atoms' shortest: Zr–S 12.0 per nm² at 2.47–2.81 Å, Zr–Tl 5.2 per nm² at 3.10–3.18 Å", "structure": {"cell_A": [[-8.201, 0.0, 0.0], [4.101, -7.102, 0.0], [0.0, 0.0, 50.4]], "symbols": "Tl S S Bi Bi S S Tl Tl S S Bi Bi S S Tl Tl S S Bi Bi S S Tl Tl S S Bi Bi S S Tl Tl S S Bi Bi S S Tl Tl S S Bi Bi S S Tl Zr Zr Zr Zr Si Si Si Zr Zr Zr Zr Zr Si Si Si Zr Zr Zr Zr Zr Si Si Si Zr Zr Zr Zr Zr Si Si Si Zr Zr Zr Zr Zr Si Si Si Zr", "substrate_atoms": 48, "positions_from_the_learned_potential_A": [[-2.1, -3.58, 7.47], [-4.05, -4.7, 9.37], [-2.12, -1.22, 9.31], [-0.01, -2.37, 10.91], [-4.12, -2.37, 10.9], [-1.99, -3.51, 12.49], [1.98, -3.59, 12.46], [-2.05, -1.18, 14.59], [-4.1, -4.73, 14.59], [-4.1, -2.37, 16.7], [-0.0, -2.37, 16.7], [-6.15, -3.55, 18.26], [-2.05, -3.55, 18.26], [-2.05, -1.18, 19.83], [-4.1, -4.73, 19.83], [-0.0, -2.37, 21.94], [-4.1, -2.37, 21.94], [-1.89, -3.57, 24.17], [-8.16, -0.0, 23.98], [-4.09, -4.79, 25.48], [-1.86, -1.25, 25.51], [1.32, -2.6, 28.31], [-4.1, -2.41, 26.97], [-1.33, -1.9, 28.4], [-4.15, -0.03, 7.47], [-6.1, -1.15, 9.37], [-0.07, -4.77, 9.31], [2.04, -5.92, 10.91], [-2.07, -5.92, 10.9], [0.07, -7.06, 12.49], [-0.07, -0.03, 12.46], [-0.0, -4.73, 14.59], [-6.15, -1.18, 14.59], [-2.05, -5.92, 16.7], [2.05, -5.92, 16.7], [-8.2, -0.0, 18.26], [-4.1, -0.0, 18.26], [0.0, -4.73, 19.83], [-6.15, -1.18, 19.83], [2.05, -5.92, 21.94], [-2.05, -5.92, 21.94], [-0.23, -6.81, 24.37], [2.02, -3.72, 24.24], [-6.04, -0.87, 26.14], [0.14, -4.7, 25.83], [2.22, -5.89, 27.42], [-2.44, -4.52, 28.38], [-0.9, -6.92, 28.88], [-5.17, -4.46, 42.93], [1.0, -2.1, 41.5], [-2.11, -3.88, 41.5], [-2.09, -0.29, 41.49], [-4.27, -2.16, 41.65], [-3.62, -6.38, 41.65], [0.6, -4.84, 41.64], [-1.07, -6.83, 40.51], [-5.17, -4.46, 40.24], [-3.17, -2.1, 38.91], [-0.02, -0.27, 38.91], [-0.02, -3.91, 38.91], [-6.09, -2.06, 38.93], [-2.64, -4.87, 38.93], [1.41, -6.45, 38.94], [-5.17, -4.46, 37.55], [-1.07, -6.83, 37.55], [1.03, -2.09, 36.19], [-2.12, -3.91, 36.19], [-2.12, -0.28, 36.18], [-4.24, -2.09, 36.18], [-3.58, -6.45, 36.19], [0.52, -4.84, 36.19], [-1.07, -6.83, 34.79], [-5.17, -4.46, 34.81], [-3.15, -2.08, 33.47], [-0.04, -0.28, 33.47], [-0.02, -3.91, 33.5], [-6.07, -2.09, 33.42], [-2.67, -4.87, 33.44], [1.43, -6.42, 33.42], [-5.15, -4.45, 32.0], [-1.08, -6.83, 31.91], [0.96, -2.08, 30.74], [-2.08, -3.87, 30.79], [-2.11, -0.22, 30.79], [-4.2, -2.13, 30.87], [-3.63, -6.44, 30.84], [0.57, -4.81, 30.9], [-4.93, -4.11, 28.91]], "relaxed_positions_A": [[-2.1, -3.58, 7.47], [-4.05, -4.7, 9.37], [-2.12, -1.22, 9.31], [-0.01, -2.37, 10.91], [-4.12, -2.37, 10.9], [-1.99, -3.51, 12.49], [1.98, -3.59, 12.46], [-2.05, -1.18, 14.59], [-4.1, -4.73, 14.59], [-4.1, -2.37, 16.7], [0.0, -2.37, 16.7], [-6.15, -3.55, 18.26], [-2.05, -3.55, 18.26], [-2.05, -1.18, 19.83], [-4.1, -4.73, 19.83], [0.0, -2.37, 21.94], [-4.1, -2.37, 21.94], [-2.0, -3.61, 24.26], [-8.19, 0.02, 23.88], [-4.21, -4.78, 25.35], [-1.96, -1.38, 25.79], [1.59, -2.45, 28.46], [-4.1, -2.35, 26.95], [-1.06, -2.03, 28.56], [-4.15, -0.03, 7.47], [-6.1, -1.15, 9.37], [-0.07, -4.77, 9.31], [2.04, -5.92, 10.91], [-2.07, -5.92, 10.9], [0.07, -7.06, 12.49], [-0.07, -0.03, 12.46], [0.0, -4.73, 14.59], [-6.15, -1.18, 14.59], [-2.05, -5.92, 16.7], [2.05, -5.92, 16.7], [-8.2, 0.0, 18.26], [-4.1, 0.0, 18.26], [0.0, -4.73, 19.83], [-6.15, -1.18, 19.83], [2.05, -5.92, 21.94], [-2.05, -5.92, 21.94], [-0.18, -7.13, 24.12], [2.14, -3.64, 23.98], [-6.18, -1.12, 25.55], [-0.77, -5.42, 26.11], [2.31, -6.17, 28.28], [-2.35, -4.53, 28.58], [-0.71, -7.0, 28.89], [-4.97, -4.36, 43.12], [1.2, -2.0, 41.69], [-1.91, -3.78, 41.69], [-1.89, -0.2, 41.69], [-4.07, -2.06, 41.85], [-3.42, -6.28, 41.84], [0.8, -4.74, 41.84], [-0.87, -6.73, 40.7], [-4.97, -4.36, 40.44], [-2.97, -2.0, 39.11], [0.17, -0.17, 39.11], [0.18, -3.81, 39.11], [-5.89, -1.97, 39.13], [-2.44, -4.77, 39.13], [1.61, -6.35, 39.13], [-4.97, -4.36, 37.75], [-0.87, -6.73, 37.75], [1.23, -2.0, 36.38], [-1.92, -3.81, 36.38], [-1.92, -0.18, 36.38], [-4.04, -2.0, 36.38], [-3.38, -6.35, 36.38], [0.72, -4.75, 36.38], [-0.86, -6.73, 34.96], [-4.99, -4.36, 34.99], [-2.95, -1.98, 33.63], [0.13, -0.21, 33.67], [0.17, -3.79, 33.7], [-5.88, -1.99, 33.62], [-2.49, -4.79, 33.61], [1.63, -6.29, 33.55], [-4.96, -4.31, 32.12], [-0.87, -6.76, 32.06], [1.17, -1.99, 30.89], [-1.89, -3.82, 30.96], [-1.88, -0.03, 30.79], [-3.93, -2.01, 30.99], [-3.39, -6.33, 31.08], [0.72, -4.71, 31.13], [-4.8, -4.09, 29.04]], "largest_force_eV_per_A": 0.068}, "notes_on_the_results": {"warnings": ["TlBiS₂'s bare levels, and so the dipole, are those of its partly filled plane, and may be far from a real surface's. So may the line-up, where the crystals hardly bond.", "Spin–orbit coupling may close or invert TlBiS₂'s gap, so its edges may be out by a few tenths of an eV.", "The Fermi level has reached r²SCAN's own conduction band, whose carriers hold it back, so the barriers are less sure. The edges are read just behind the relaxed atoms.", "The joined cell has rearranged, moving an atom of S in TlBiS₂ by 2.0 Å, and another search could end elsewhere.", "The comparison with measurements had no search of the whole zone, and took every spin–orbit shift from r²SCAN, so it doesn't test how the edges of TlBiS₂ are found here.", "Another pair of endings ties with the first, in this ranking or in the potential's alone, so its values could have come first."], "why_null": "Values of electron_barrier_eV, hole_barrier_eV, interface_dipole_eV and other_endings that aren't known to be sound are left out."}, "run_times": ["structure search with the learned potential PET-MAD and D3 (88 atoms): 322 s on 16 vCPUs (AMD EPYC).", "r²SCAN+rVV10 potentials and edges of a bulk crystal in our DFT code (4 atoms): 7 s on 16 vCPUs (Intel Xeon).", "HSE06 band edges of a bulk crystal in our DFT code (4 atoms): 9 s on 16 vCPUs (Intel Xeon).", "r²SCAN+rVV10 relaxation of a slab in our DFT code, 7 runs (40 to 88 atoms): 36 to 479 s each on 16 vCPUs (Intel Xeon).", "r²SCAN+rVV10 single point of a slab in our DFT code, 2 runs (88 atoms): 187 to 212 s each on 60 vCPUs (AMD EPYC).", "r²SCAN+rVV10 single point of a slab in our DFT code, 5 runs (40 to 88 atoms): 56 to 318 s each on 16 vCPUs (Intel Xeon).", "HSE06 band edges of TlBiS₂, at listed points and over the zone, in our DFT code (4 atoms): 13 s on 16 vCPUs (AMD EPYC).", "HSE06 band edges of TlBiS₂ over the zone, without and with spin–orbit coupling, each started from r²SCAN, in our DFT code (4 atoms): 46 s on 16 vCPUs (Intel Xeon)."]}